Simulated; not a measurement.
{"reaction": "Hf(CH3O)2(CH3)2 + Al(CH3)3 → Hf(CH3O)(CH3)3 + Al(CH3O)(CH3)2", "what": "Exchange of ligands in the gas: CH3O on Hf changes places with CH3 on the Al of Al(CH3)3.", "about": "One reaction of two uncharged molecules in the gas. The first is a precursor for atomic layer or chemical vapour deposition, a fragment of one or the product of its earlier exchanges, and the other a co-reactant, etchant, by-product or radical that it may meet. Such reactions run where doses overlap, and are only analogues of those on a surface. The reaction was listed by rule, so the same pair may react faster in another way, and its molecules may never have been made. Each is taken as a monomer, though some, such as BH3 and many of Al's, dimerise. Formulas show which atoms are joined, and no multiple bonds.", "method": {"program": "PySCF 2.15.1, in Gaussian basis sets with density fitting. Elements beyond Kr have scalar-relativistic core potentials, and lighter ones no relativity.", "search": "The learned potential OrbMol-v2 searched each molecule's shapes, conformers and spins. It sought the path from random guesses with the bonds half made, and by drawing the free molecules together, and followed each saddle down on both sides. Isomers of one complex are taken to interconvert freely.", "structures": "The lowest few forms of each molecule and the lowest path's saddles were relaxed in ωB97X-D3(BJ), in def2-TZVP with def2-SVP on C and H. So were that path's intermediates, and the reactants' complex and the deepest one where the potential binds them by over 34 kJ/mol, in one whole spin. That functional also gave the harmonic vibrations (by finite differences), the dipoles, the Mayer bond orders and the Hirshfeld charges, whose free atoms are spherical, spin-restricted Hartree–Fock ones.", "energies": "Single points on those structures in def2-TZVPD, with no counterpoise correction. ωB97M-V is the main method, and each molecule has the spin that is lowest in it. Open shells are unrestricted, and so is a singlet saddle, pair's complex or molecule with a partly filled d shell, where ωB97X-D3(BJ) finds that lower. Those states were tested for stability only in that functional, from which the others start. The d⁰ molecules of Cr, Ru and Os were tested too, unless a doubt says otherwise, but are taken as open shells only where all four functionals prefer that by 8 kJ/mol or more, since exact exchange favours it. Other singlet molecules are restricted and untested. r²SCAN has no exact exchange, and usually puts barriers too low. Spin–orbit coupling is left out, but for the levels of free O, OH and halogen atoms, which are from separate first-order PBE0 runs in our DFT code.", "CCSD(T)": "On restricted Hartree–Fock orbitals with a frozen core, in def2-TZVPP, plus MP2's change on going to def2-QZVPP. It isn't extrapolated to a complete basis. Transition metals' outer s and p shells, and the d shells of Ga to Br and In to I, are correlated in these valence bases with no counterpoise correction, which overbinds their saddles and complexes (by up to 26 kJ/mol, or 39%, in a few tests in MP2).", "thermal_terms": "Ideal gases at 1 bar, of rigid rotors with unscaled harmonic vibrations, each in one conformer. The entropy of modes under about 100 cm⁻¹ is damped by Grimme's formula. All the methods share these terms.", "rates": "Transition-state theory from the free reactants over each saddle, with Eckart's tunnelling. That is in series with their meeting, as hard spheres 5 Å across, and with the products' parting, by detailed balance with such a meeting (or for a single product, with its falling apart at kT/h). They're forward rates, in the limit of high pressure, with any complex in a steady state. An error of 10 kJ/mol changes one eightfold at 300 °C. The shared entropies' error can be tenfold too, and isn't in the spread."}, "known_errors": ["Against measurements on small molecules, ωB97M-V missed three of our five marks. Its reaction enthalpies are off by 7 kJ/mol on average (8%) in 27 cases with no transition metal, which passed, and by 20 (24%) in 14 with one, which missed. Its 16 rates of abstraction are off threefold on average, which passed. Its 12 other rates are off twentyfold, and their changes between like cases by 106%, which missed. The worst are its only two of transition metals: Ti(NMe2)4 with NH3 is ten million times too slow, for no known reason, and Fe(CO)4 with H2, which changes spin, 20,000 times too fast. Its 20 activation energies are off by 7 kJ/mol (42%), which missed. In that order CCSD(T), which lacks that Ti case, is off by 6%, 16%, elevenfold, eightfold and 21%. Four more cases have no calculated rate. Nearly all the rates are of silanes and germanes, and none is of Mo, W, Ru, Rh or Ir, nor of an exchange between centres, a silylation, an addition to an oxo or a transfer of O.", "In 47 random cases with a rate, most of them small, a separate search from other random starts gave one over ten times higher in 1 (2%), by 300,000 times, and over ten times lower in 2.", "DFT refines only the potential's lowest saddle for a stage, unless that fails. "], "molecules": {"Hf(CH3O)2(CH3)2": {"spin": "singlet", "reacting_bonds": ["Hf–O 1.92 Å, order 1.03"], "charges_e": ["Hf +0.81"], "dipole_D": 2.13, "symmetry_number": 2}, "Al(CH3)3": {"spin": "singlet", "reacting_bonds": ["Al–C 1.96 Å, order 1.05"], "dipole_D": 0.01, "symmetry_number": 6}, "Hf(CH3O)(CH3)3": {"spin": "singlet", "reacting_bonds": ["Hf–C 2.23 Å, order 0.98"], "charges_e": ["Hf +0.80"], "dipole_D": 1.55, "symmetry_number": 3}, "Al(CH3O)(CH3)2": {"spin": "singlet", "reacting_bonds": ["Al–O 1.70 Å, order 1.14"], "charges_e": ["Al +0.62"], "dipole_D": 1.07, "symmetry_number": 1}}, "reaction_enthalpy_at_298_K_kJ_mol": {"ωB97M-V": 47.9, "PW6B95-D3(BJ)": 49.7, "PBE0-D3(BJ)": 49.5, "r²SCAN-D4": 47.5, "CCSD(T)": 51.2, "range": "3.7 kJ/mol, 8% of their mean size", "signs": "agree"}, "of_which_zero_point_kJ_mol": -2.2, "reaction_entropy_at_298_K_J_mol_K": 6.6, "ωB97M-V_reaction_free_energy_at_1_bar_kJ_mol": {"100 °C": 45.2, "200 °C": 44.2, "300 °C": 43.1, "400 °C": 42.0}, "paths": [{"whole_spin": "singlet", "tries": 88, "path": "The lowest found. A lower one may exist.", "stages": [{"no_barrier": "On the potential the free reactants can fall together into an intermediate with both the old and the new bonds with no barrier. ωB97X-D3(BJ) single points at 17 places on that approach, from +4 to -141 kJ/mol over those molecules in their lowest spins, show none over 4 kJ/mol, though one between two of them wouldn't show, and that functional and basis tend to bind more than ωB97M-V does."}, {"no_barrier": "On the potential the free products can fall together into an intermediate with both the old and the new bonds with no barrier. ωB97X-D3(BJ) single points at 27 places on that approach, from +4 to -192 kJ/mol over those molecules in their lowest spins, show none over 4 kJ/mol, though one between two of them wouldn't show, and that functional and basis tend to bind more than ωB97M-V does."}], "lowest_complexes_found": [{"what": "the products' complex", "enthalpy_over_the_free_reactants_at_298_K_kJ_mol": {"ωB97M-V": -138.3, "PW6B95-D3(BJ)": -129.4, "PBE0-D3(BJ)": -127.9, "r²SCAN-D4": -133.6, "range": "10.4 kJ/mol, 8% of their mean size", "signs": "agree"}, "entropy_at_298_K_J_mol_K": -189.8, "parting": ["Hf–O 2.17 Å, order 0.49", "Al–C 4.42 Å, order 0.00"], "forming": ["Hf–C 2.22 Å, order 1.04", "Al–O 1.83 Å, order 0.61"], "other_bonds_between_the_two": ["O–Al 1.84 Å, order 0.60"], "charge_on_the_first_reactants_atoms_e": 0.16}, {"what": "an intermediate with both the old and the new bonds", "enthalpy_over_the_free_reactants_at_298_K_kJ_mol": {"ωB97M-V": -108.7, "PW6B95-D3(BJ)": -105.7, "PBE0-D3(BJ)": -104.7, "r²SCAN-D4": -108.7, "range": "4.0 kJ/mol, 4% of their mean size", "signs": "agree"}, "entropy_at_298_K_J_mol_K": -207.6, "parting": ["Hf–O 2.10 Å, order 0.58", "Al–C 2.05 Å, order 0.77"], "forming": ["Hf–C 2.55 Å, order 0.36", "Al–O 1.86 Å, order 0.53"], "charge_on_the_first_reactants_atoms_e": 0.1}, {"what": "the reactants' complex", "enthalpy_over_the_free_reactants_at_298_K_kJ_mol": {"ωB97M-V": -76.8, "PW6B95-D3(BJ)": -84.9, "PBE0-D3(BJ)": -80.2, "r²SCAN-D4": -82.9, "range": "8.1 kJ/mol, 10% of their mean size", "signs": "agree"}, "entropy_at_298_K_J_mol_K": -197.1, "parting": ["Hf–O 1.92 Å, order 1.11", "Al–C 2.03 Å, order 0.79"], "forming": ["Hf–C 2.62 Å, order 0.32", "Al–O 3.93 Å, order 0.00"], "other_bonds_between_the_two": ["Hf–Al 2.68 Å, order 0.24", "Hf–C 2.63 Å, order 0.31", "C–Al 2.05 Å, order 0.76"], "charge_on_the_first_reactants_atoms_e": -0.02}]}], "rates": {"no_saddle": "The methods enter only by the reaction's free energy, so their agreement says nothing of the rate's error.", "°C": [100, 200, 300, 400], "log10_rate_constant_cm3_per_molecule_and_s": {"ωB97M-V": [-15.9, -14.4, -13.4, -12.7], "PW6B95-D3(BJ)": [-16.1, -14.6, -13.6, -12.8], "PBE0-D3(BJ)": [-16.1, -14.6, -13.5, -12.8], "r²SCAN-D4": [-15.8, -14.4, -13.4, -12.7], "CCSD(T)": [-16.4, -14.8, -13.7, -13.0], "range": [0.6, 0.4, 0.3, 0.3]}, "ωB97M-V_log10_chance_per_collision": [-6.4, -4.9, -4.0, -3.3], "ωB97M-V_limited_at_300_°C_by": "the products' parting, so this is only a ceiling, and the need to line up can make the real rate far lower"}, "doubts": ["Some of these results are doubtful; see the notes after them."], "notes_on_the_results": {"doubts": ["At 100 °C and 1 bar a complex's free energy in ωB97M-V is 68 kJ/mol under both the free reactants' and the products'. So once collisions have cooled it the pair can be held there, and the products may come far more slowly than this rate, which counts only free reactants."]}, "run_times": ["search over shapes, conformers and spins, with the learned potential OrbMol-v2, 4 runs (13 to 19 atoms): 26 to 55 s each on 4 vCPUs (AMD EPYC).", "ωB97X-D3(BJ) relaxations and vibrations, and single points in four functionals, in PySCF, 3 runs (14 to 19 atoms): 233 to 744 s each on 8 vCPUs (AMD EPYC, Intel Xeon).", "ωB97X-D3(BJ) relaxations and vibrations, and single points in four functionals, in PySCF (13 atoms): 320 s on 4 vCPUs (AMD EPYC).", "search for a reaction's path, with the learned potential OrbMol-v2 (32 atoms): 1,596 s on 16 vCPUs (AMD EPYC).", "ωB97X-D3(BJ) single points along a path, in PySCF, 2 runs (32 atoms): 882 to 896 s each on 16 vCPUs (AMD EPYC, Intel Xeon).", "ωB97X-D3(BJ) relaxation of a complex, its vibrations, and single points in four functionals, in PySCF, 3 runs (32 atoms): 4,308 to 6,262 s each on 16 vCPUs (AMD EPYC, Intel Xeon).", "CCSD(T) in a triple-zeta basis, and MP2 in that and a quadruple-zeta one, in PySCF (19 atoms): 2,466 s on 32 vCPUs (AMD EPYC).", "CCSD(T) in a triple-zeta basis, and MP2 in that and a quadruple-zeta one, in PySCF, 2 runs (13 to 14 atoms): 398 to 922 s each on 8 vCPUs (AMD EPYC).", "CCSD(T) in a triple-zeta basis, and MP2 in that and a quadruple-zeta one, in PySCF (18 atoms): 2,100 s on 16 vCPUs (AMD EPYC)."]}